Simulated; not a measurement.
{"formula": "CaB12Cl12", "space_group": "C2/c", "property": "Bader charges", "method": {"name": "r²SCAN+rVV10, with Bader's analysis of the density", "program": "our DFT code", "known_error": "In our tests on over 100 crystals, our DFT code's and VASP's mean charges of an element differed by 0.01 e in the median, and by about 0.3 e at most, in perchlorates, where our DFT code's match a calculation with all the electrons."}, "notes": ["Sites are numbered by element in the order of the structure's list, and are given only where an element's atoms differ by 0.05 e or more.", "A Bader charge is not an oxidation state: in a salt it's usually smaller, and in an alloy it also counts how the atoms share the space.", "Our own script averages the atoms' charges, and gives any maximum of the density on a bond between two like atoms of a non-metal or metalloid to those atoms.", "The remaining notes are on the crystal's structure and ground state.", "The gap in r²SCAN+rVV10 is typically 20 to 30% too narrow, by our tests."], "structure": {"cell": {"a": 8.547, "b": 15.82, "c": 14.619, "beta": 91.67}, "sites": [["Ca", "4e", 0, 0.1752, 0.25], ["B", "8f", 0.0312, 0.1611, 0.8658], ["B", "8f", 0.0673, 0.0703, 0.7968], ["B", "8f", 0.0687, 0.2522, 0.7967], ["B", "8f", 0.126, 0.2167, 0.6876], ["B", "8f", 0.1291, 0.1045, 0.6867], ["B", "8f", 0.1876, 0.1611, 0.7882], ["Cl", "8f", 0.0699, 0.1611, 0.9858], ["Cl", "8f", 0.1164, 0.3321, 0.1647], ["Cl", "8f", 0.1357, 0.0284, 0.3448], ["Cl", "8f", 0.1543, 0.348, 0.8399], ["Cl", "8f", 0.2363, 0.2251, 0.3795], ["Cl", "8f", 0.239, 0.4528, 0.3811]], "relaxed_in": "r²SCAN+rVV10", "starting_structure": "a guess, made by putting other elements into another crystal's structure, and relaxing or resizing it with learned potentials"}, "values": {"mean_charges_e": {"Ca": 1.66, "B": 0.57, "Cl": -0.71}, "charges_of_unlike_sites_e": {"B1": 0.65, "B2": 0.5, "B3": 0.59, "B4": 0.48, "B5": 0.68, "B6": 0.53}, "mean_basin_volumes_Å3": {"Ca": 14.7, "B": 5.7, "Cl": 30.7}}, "ground_state": {"method": "r²SCAN+rVV10", "program": "our DFT code", "energy_above_hull_meV_per_atom": 0, "magnetic_order": "none"}, "notes_on_the_results": {"notes": ["The basins leave out 9% of the cell, where the density is under 0.001 electrons per bohr³.", "The remaining notes are on the crystal's structure and ground state.", "The crystal's relaxation began in space group Cc with 50 atoms in the primitive cell, and ended within 0.03 Å of the higher symmetry of space group C2/c."]}, "run_times": {"this_property": ["Our DFT code, r²SCAN+rVV10 single point with Bader charges (50 atoms, 48 k-points): 73 s on 16 vCPUs (Intel Xeon)."]}}